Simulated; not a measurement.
{"material": "amorphous SiO₂ on 3C-SiC(001), slab 1 of 3", "what": "A dielectric film's permittivity, and the inverse capacitance of its ideal interface, calculated in r²SCAN+rVV10", "check_against_measurements": "Neither the interface capacitance nor the permittivity was checked against measurements on such a channel. On six capacitors the same method's interface capacitance failed its check, doing worse than guessing. So it is only this model interface's, and shouldn't be taken for a real device's.", "starting_cell": "A slab has 18 Å of the channel, at r²SCAN's lattice from VASP, under 15 Å of the insulator, in a cell of 57 Å² with vacuum on both sides. Bridging oxygen closes the channel's back, and one of its deep planes is held. The film is one small network of tetrahedra, which stands in for the glass but repeats with the cell. Its own bonds all join a cation to an anion, hydrogen closes its top, and the interface is abrupt, with no interlayer. The channel has 12 cut bonds. By our own rule, those of its less electronegative atoms go to the film's anions, and any others to its cations. 16 networks were annealed by switching bonds under a model of springs. The learned potential PET-MAD relaxed 12 of low energy, of which 12 kept their bonds. r²SCAN in our DFT code (PAW, 500 eV) relaxed the lowest 3 of those to 0.04 eV/Å. The runs that made it aren't among those below.", "relaxation": "r²SCAN+rVV10 in our DFT code relaxed that cell again, to 0.01 eV/Å, on r²SCAN's lattice, at which it leaves the channel in slight tension (about 0.6% in Ge), with no spin and with only its lowest 3 Å held. No atom moved more than 0.27 Å. It wasn't searched for unstable modes.", "warnings": ["The channel is only about 2 to 3 nm thick, so it is a quantum well and not a wafer's inversion layer. The inverse capacitance includes the carriers' depth in it, and so depends on its thickness, on their sign and density, and on whether the interface holds them. In many such cells they spread through the whole well.", "The k-mesh is too coarse to resolve the subbands away from Γ, or any other valleys, and there is no spin–orbit coupling. Neither effect was tested.", "So small a cell of a glass gives only rough values."], "definitions": "The permittivity is along the film's normal. For a film of thickness t, 1/C per area is t/(ε ε₀) plus this one interface's inverse capacitance, and a capacitor's other interface adds its own. t counts from an arbitrary plane between the two sides, at the height 25.00 Å in the structure below, and each Å by which that plane is moved into the film adds 11.29/ε m²/F. A negative value only means that the film acts thinner than t. The added oxide thickness is the same quantity in Å of SiO₂. The channel's quantum capacitance is left out, and is a further term in series, which can be far larger.", "with_relaxed_ions": {"method": "r²SCAN+rVV10, on 3×4 k-points with 0.026 eV of Fermi–Dirac smearing. A charged sheet over the film draws in 3×10¹² holes per cm², and the values come from a straight line through the potential's change in the film. The ions relax in its field, at 0 K, with the film free along its normal and in shear but clamped in its plane. Constant forces cancel those that the first relaxation left.", "program": "Our DFT code (PAW, 500 eV)", "known_error": "The inverse capacitance depends on the model by several m²/F. Two of CaF₂ on Si(111), with 20 and 30 Å of Si, differ by 3.2. Four of SiO₂ on Si(001), with different bonding, were nearly 5 apart in a trial, which missed our bar of 2.9. The permittivity's error is unknown here. In thicker, unstrained crystalline films on metals it was a median of 4% from measurements, but four of five above 30 were 18 to 110% too high.", "errors_from_the_lines_bend_and_any_leak_alone": {"permittivity": 0.006, "inverse_capacitance_m2_per_F": 0.04}, "static_permittivity": 3.79, "inverse_interface_capacitance_m2_per_F": 5.1, "added_oxide_thickness_A": 1.7}, "with_frozen_ions": {"method": "r²SCAN+rVV10, on 3×4 k-points with 0.026 eV of Fermi–Dirac smearing. A charged sheet over the film draws in 3×10¹² holes per cm², and the values come from a straight line through the potential's change in the film. The ions are frozen.", "program": "Our DFT code (PAW, 500 eV)", "known_error": "The inverse capacitance depends on the model by several m²/F. Two of CaF₂ on Si(111), with 20 and 30 Å of Si, differ by 3.2. Four of SiO₂ on Si(001), with different bonding, were nearly 5 apart in a trial, which missed our bar of 2.9. The permittivity's error is unknown here. In thicker, unstrained crystalline films on metals it was 5% too high on average.", "warnings": ["Some of these results are doubtful; see the notes after them."], "errors_from_the_lines_bend_and_any_leak_alone": {"permittivity": 0.02, "inverse_capacitance_m2_per_F": 0.5}, "electronic_permittivity": 2.12, "inverse_interface_capacitance_m2_per_F": 8.3, "added_oxide_thickness_A": 2.8, "notes_on_the_results": {"warnings": ["The gate stack's results may be inaccurate because the permittivity varies by 1.1% near the middle of the film. Use a thicker film of one material."]}}, "structure": {"about": "As relaxed above.", "cell_in_the_plane_A": [[8.708, 0.0], [2.177, 6.531]], "symbols": "Si Si Si Si Si Si C C C C C C Si Si Si Si Si Si C C C C C C Si Si Si Si Si Si C C C C C C Si Si Si Si Si Si C C C C C C Si Si Si Si Si Si C C C C C C Si Si Si Si Si Si C C C C C C Si Si Si Si Si Si C C C C C C Si Si Si Si Si Si C C C C C C Si Si Si Si Si Si O O O O O O Si Si Si Si Si Si Si Si Si Si Si Si Si Si Si Si Si Si O O O O O O O O O O O O O O O O O O O O O O O O O O O O O O O O O O O O O O O O H H H H", "positions_A": "10.79 6.34 24.66; 2.27 2.43 24.76; 6.41 6.28 24.67; 6.66 2.41 24.71; 4.37 4.36 24.44; 8.70 4.36 24.41; 1.13 3.25 23.48; 3.25 1.09 23.72; 3.23 5.45 23.48; 5.50 3.25 23.49; 7.62 1.10 23.67; 7.57 5.45 23.44; 2.17 0.03 22.49; 2.18 4.35 22.39; 4.36 2.15 22.51; 6.51 0.04 22.47; 6.53 4.34 22.38; 8.72 2.15 22.48; 1.09 1.09 21.37; 3.28 3.24 21.37; 5.43 1.10 21.37; 7.64 3.24 21.35; 5.42 5.46 21.36; 9.78 5.46 21.36; 8.71 0.00 20.28; 2.18 2.18 20.28; 4.35 0.00 20.28; 6.53 2.18 20.28; 4.35 4.35 20.28; 8.71 4.35 20.27; 1.09 3.27 19.19; 3.27 1.09 19.19; 3.26 5.44 19.19; 5.45 3.27 19.19; 7.62 1.09 19.19; 7.62 5.44 19.19; 4.35 6.53 18.10; 2.18 4.35 18.10; 4.35 2.18 18.10; 8.71 6.53 18.10; 6.53 4.35 18.10; 8.71 2.18 18.10; 1.09 1.09 17.02; 3.27 3.27 17.01; 5.44 1.09 17.02; 7.62 3.27 17.01; 5.44 5.44 17.01; 9.80 5.44 17.01; 0.00 0.00 15.93; 2.18 2.18 15.93; 4.35 0.00 15.93; 6.53 2.18 15.93; 4.35 4.35 15.92; 8.71 4.35 15.92; 1.09 3.26 14.84; 3.27 1.09 14.84; 3.27 5.44 14.84; 5.44 3.27 14.84; 7.62 1.09 14.84; 7.62 5.44 14.84; 2.18 0.00 13.75; 2.18 4.35 13.75; 4.35 2.18 13.75; 6.53 0.00 13.75; 6.53 4.35 13.75; 8.71 2.18 13.75; 1.09 1.09 12.66; 3.27 3.27 12.66; 5.44 1.09 12.66; 7.62 3.27 12.66; 5.44 5.44 12.66; 9.80 5.44 12.66; 0.00 0.00 11.57; 2.18 2.18 11.57; 4.35 0.00 11.57; 6.53 2.18 11.57; 4.35 4.35 11.57; 8.71 4.35 11.57; 1.09 3.27 10.49; 3.27 1.09 10.49; 3.27 5.44 10.49; 5.44 3.27 10.49; 7.62 1.09 10.49; 7.62 5.44 10.49; 2.18 0.00 9.40; 2.18 4.35 9.40; 4.35 2.18 9.40; 6.53 0.00 9.40; 6.53 4.35 9.40; 8.71 2.18 9.40; 1.09 1.09 8.31; 3.27 3.27 8.31; 5.44 1.09 8.31; 7.62 3.27 8.31; 5.44 5.44 8.31; 9.80 5.44 8.31; 0.00 0.00 7.26; 2.18 2.18 7.26; 4.35 0.00 7.26; 6.53 2.18 7.26; 4.35 4.35 7.26; 8.71 4.35 7.26; 1.09 3.27 6.52; 3.27 1.09 6.52; 3.27 5.44 6.52; 5.44 3.27 6.52; 7.62 1.09 6.52; 7.62 5.44 6.52; 1.85 1.05 29.62; 3.40 4.25 36.82; 6.21 1.95 31.23; 7.73 6.46 39.92; 5.41 4.89 39.08; 1.23 3.14 31.71; 3.79 1.73 35.13; 8.30 1.64 33.57; 2.15 6.19 27.52; 9.34 5.10 37.67; 8.00 3.72 29.54; 7.45 2.86 38.37; 5.80 0.82 27.08; 4.08 3.68 32.61; 4.60 0.03 29.61; 3.82 6.06 34.30; 6.64 1.08 36.05; 1.56 3.15 27.63; 5.22 6.58 29.99; 2.66 3.84 31.86; 5.97 2.12 26.16; 4.55 5.10 33.23; 5.18 0.96 35.38; 7.17 0.20 27.63; 9.27 2.88 33.17; 2.26 4.59 27.63; 4.73 4.69 37.62; 5.19 3.16 31.57; 7.29 6.38 26.01; 6.45 3.66 39.36; 5.46 0.58 30.85; 7.15 5.04 29.23; 3.91 2.58 33.78; 1.29 1.67 31.00; 7.09 2.47 29.98; 8.29 3.90 37.45; 8.75 3.28 28.18; 9.03 4.08 30.75; 0.42 0.25 33.55; 6.31 6.25 39.11; 9.30 6.11 36.41; 0.62 0.12 26.08; 1.48 2.40 26.19; 3.46 2.69 36.38; 5.28 5.32 25.33; 0.73 0.26 28.79; 2.64 0.63 34.93; 2.40 2.26 28.68; 7.68 1.82 35.05; 8.99 5.87 39.05; 3.47 3.38 25.32; 7.10 1.59 32.51; 2.13 4.49 37.78; 4.84 1.01 28.34; 7.76 3.45 25.30; 3.25 5.15 35.50; 9.68 5.30 25.25; 6.54 1.95 37.40; 8.36 2.03 39.18; 4.38 4.92 40.13; 7.68 5.71 41.19; 5.74 1.36 40.14"}, "run_times": ["r²SCAN+rVV10 relaxation of the stack in our DFT code (170 atoms): 208 s on 32 vCPUs (AMD EPYC).", "r²SCAN+rVV10 gating of the stack with frozen ions in our DFT code (170 atoms): 399 s on 16 vCPUs (AMD EPYC).", "r²SCAN+rVV10 gating of the stack with relaxed ions in our DFT code (170 atoms): 757 s on 32 vCPUs (AMD EPYC)."]}